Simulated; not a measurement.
{"property": "nucleation of a metal on a surface: a small cluster, flat against heaped", "metal": "Ti", "atoms": 4, "substrate": "graphene", "series": ["Ti clusters on graphene, by the number of atoms", "Clusters of 4 atoms on graphene, by the metal", "Clusters of 4 Ti atoms, by the substrate"], "slab": "It's one free-standing layer. Its cell has 50 atoms.", "method": "Plane-wave PAW DFT in our DFT code, with a dipole correction, a 4×4 k-mesh and 0.05 eV of Gaussian smearing, from which the energies are extrapolated to none. r²SCAN+rVV10 (cutoff 450 eV) chose the structures. PBEsol (420 eV) and rev-vdW-DF2 (420 eV) relaxed those again wherever they give a value, with no wider search. Each of these has its own lattice constant. r²SCAN+rVV10 in VASP (600 eV) gives single points on r²SCAN+rVV10's structures, for which two starts of the spins were tried. In our DFT code each final energy had a search for lower electronic states with collinear spins, which doesn't try every magnetic order. There is no spin–orbit, zero-point or thermal term, and no vibrations were calculated. The free atom is in each method's lowest state, which needn't be the real atom's.", "search": "The learned potentials PET-MAD-S v1.6.0 and PET-OMat-S v1.0.0 (with D3) and a third one relaxed 450 random, grown and altered starts, and any that split or came within 4.3 Å of its periodic image was dropped. r²SCAN+rVV10 at 450 eV on a 2×2 k-mesh shifted off Γ began to relax 18 of their low structures, and went on with 6, of which 3 had the full settings. A potential also chose some of the relaxations' steps, but every structure here ends on DFT's own forces (at most 0.06 eV/Å, or 0.08 in the other relaxed methods).", "definitions": "A cluster is heaped if an atom sits on top of others, or stands over 1.2 Å above one and clearly further from the slab, so an upright one counts. Any other is called flat, and can be tilted, puckered or even three-dimensional. Either may be a saddle. One under which a bond of the slab has parted counts apart, as reacted. Reactions, alloying and defects weren't searched for. But for their difference, the energies are of the lower of flat and heaped, and a positive binding is a gain.", "known_errors": "This method missed our own marks against measurements. In r²SCAN+rVV10, dimers' binding on metals had a median error of 47% (0.09 eV; always guessing the measured median gives 34%), too strong in 6 of 14, with the right sign in 10 of 11 changes over 0.1 eV. Lone atoms' binding, nearly all on metals, had a median error of 26% (0.53 eV; always guessing the measured median gives 15%), too strong in 21 of 26, with the right sign in 48 of 62 changes over 0.1 eV. Whether the flat cluster of six is the lower gave the observed wetting in 50 of 59 pairs, and wrongly said 'wets' in 9 and 'does not wet' in 0, while guessing that metals alone are wetted gets 50. No nitride, silica or passivated face was among these. A search of twice the effort from another seed, on 25 random pairs of this sort, ended over 0.1 eV lower for 8 of 129 structures and as much higher for 1 (by at most 1.2 eV, or 11% of that one's binding against free atoms). It found 6 forms that the first hadn't, and missed 3. With a denser mesh (and a metal one layer thicker) or a wider sheet, the binding per atom of 12 clusters of four against free atoms moved by at most 0.09 eV (2%). Heaped less flat moved by at most 0.11 eV (10% of its mean size), but for one case whose new search missed the lowest heap, by 2.0 eV.", "energies_eV": {"heaped less flat, for the whole cluster (positive if flat is lower)": {"r²SCAN+rVV10": -0.38, "PBEsol": -0.34, "rev-vdW-DF2": -0.54}, "binding per atom, against lone adatoms": {"r²SCAN+rVV10": 1.29}, "binding of the last atom, against a lone adatom": {"r²SCAN+rVV10": 1.8}, "energy per atom over the bulk metal": {"r²SCAN+rVV10": 2.11, "PBEsol": 2.09, "rev-vdW-DF2": 2.05}, "binding per atom, against free atoms": {"r²SCAN+rVV10": 2.76, "PBEsol": 3.74, "rev-vdW-DF2": 3.34, "r²SCAN+rVV10 in VASP": 2.78}, "binding against two clusters, of 2 and 2 atoms": {"r²SCAN+rVV10": 2.16, "PBEsol": 2.38, "rev-vdW-DF2": 2.43}}, "agreement_on_the_sign": {"heaped less flat, for the whole cluster (positive if flat is lower)": "all 3 methods agree", "binding per atom, against lone adatoms": "all 3 methods agree"}, "changes_of_form": ["In r²SCAN+rVV10 in VASP the flat cluster gave no value."], "structures_in_r²SCAN+rVV10": {"surface_cell_ang": [[12.27, 0.0], [6.14, 10.63]], "flat": {"shape": "planar", "raised_atoms": 0, "distances_between_neighbours_ang": [2.57, 2.58, 2.61, 2.61, 2.7], "each_atom's_nearest_in_the_slab_ang": ["C 2.29, C 2.31, C 2.33, C 2.34, C 2.37, C 2.38", "C 2.36, C 2.36, C 2.37, C 2.37, C 2.44, C 2.44", "C 2.33, C 2.34, C 2.35, C 2.35, C 2.38, C 2.38", "C 2.28, C 2.31, C 2.33, C 2.34, C 2.37, C 2.38"], "heights_over_the_clean_slab's_highest_atom_but_H_ang": [1.9, 2.0, 1.96, 1.91], "largest_move_of_a_slab_atom_but_H_ang": 0.12, "bader_charge_e": 2.68, "atoms'_Hirshfeld_moments_muB": [1.0, 0.7, -1.3, 1.0], "moment_of_the_cell_muB": 1.3, "work_function_eV": 3.4, "binding_within_the_cluster_lifted_off_and_frozen_eV": 5.95, "binding_of_that_frozen_cluster_to_the_slab_eV": 4.71, "distance_to_its_periodic_image_ang": 8.7, "atoms_from_its_middle_ang": ["Ti -1.91 -1.12 -0.04", "Ti 0.67 -1.15 0.06", "Ti -0.68 1.18 0.01", "Ti 1.93 1.09 -0.03"], "nearest_slab_atoms_ang": ["C 1.85 -0.33 -1.82", "C -0.63 -1.77 -1.82", "C -1.88 -2.47 -1.92", "C 3.08 0.39 -1.91", "C 0.61 0.39 -1.83", "C -0.64 -0.33 -1.83", "C 0.61 1.83 -1.82", "C -1.88 0.39 -1.83", "C -1.87 1.83 -1.91", "C -0.64 2.54 -1.90", "C 1.84 -1.77 -1.89", "C 0.62 -2.47 -1.90", "C -3.11 -0.33 -1.93", "C 1.85 2.53 -1.92", "C -3.10 -1.75 -2.01", "C 3.07 1.81 -2.00", "C -1.86 -3.89 -1.95", "C 4.30 -0.33 -1.95", "C -3.10 2.52 -1.93", "C -4.32 -2.46 -2.00", "C -0.63 3.95 -1.93", "C 0.60 -3.89 -1.92", "C 3.07 -2.46 -1.92", "C 4.30 2.52 -1.99"]}, "heaped": {"shape": "three-dimensional", "raised_atoms": 1, "distances_between_neighbours_ang": [2.55, 2.56, 2.56, 2.7, 2.7, 2.71], "each_atom's_nearest_in_the_slab_ang": ["C 2.29, C 2.29, C 2.33, C 2.34, C 2.36, C 2.38", "C 2.29, C 2.29, C 2.34, C 2.34, C 2.37, C 2.39", "C 4.11", "C 2.29, C 2.29, C 2.34, C 2.34, C 2.36, C 2.39"], "heights_over_the_clean_slab's_highest_atom_but_H_ang": [1.91, 1.91, 4.17, 1.91], "largest_move_of_a_slab_atom_but_H_ang": 0.15, "atoms'_Hirshfeld_moments_muB": [0.7, 0.7, 2.3, 0.7], "moment_of_the_cell_muB": 4.7, "work_function_eV": 3.13, "binding_within_the_cluster_lifted_off_and_frozen_eV": 6.65, "binding_of_that_frozen_cluster_to_the_slab_eV": 4.39, "distance_to_its_periodic_image_ang": 9.7, "atoms_from_its_middle_ang": ["Ti -1.28 -0.73 -0.57", "Ti 1.28 -0.73 -0.56", "Ti 0.00 -0.01 1.70", "Ti 0.00 1.48 -0.57"], "nearest_slab_atoms_ang": ["C -1.25 0.72 -2.33", "C 0.00 -1.44 -2.33", "C 1.25 0.72 -2.34", "C -2.48 0.00 -2.43", "C -1.24 2.16 -2.43", "C -1.25 -2.15 -2.43", "C 1.24 2.16 -2.43", "C 2.48 0.00 -2.43", "C 1.25 -2.15 -2.43", "C 0.00 0.00 -2.41", "C -2.47 -1.42 -2.51", "C 0.00 2.85 -2.51", "C 2.47 -1.42 -2.52", "C -3.70 0.72 -2.46", "C -1.23 -3.56 -2.46", "C 2.47 2.85 -2.46", "C -2.47 2.85 -2.46"]}}, "lone_adatom": {"binding_against_the_free_atom_eV": {"r²SCAN+rVV10": 1.47}, "in_r²SCAN+rVV10": {"each_atom's_nearest_in_the_slab_ang": ["C 2.36, C 2.36, C 2.36, C 2.36, C 2.36, C 2.36"], "heights_over_the_clean_slab's_highest_atom_but_H_ang": [1.86], "largest_move_of_a_slab_atom_but_H_ang": 0.02, "bader_charge_e": 0.83, "atoms'_Hirshfeld_moments_muB": [2.6], "moment_of_the_cell_muB": 3.2, "work_function_eV": 3.53}}, "free_atom's_unpaired_electrons": {"r²SCAN+rVV10": 4.0, "PBEsol": 4.0, "rev-vdW-DF2": 3.5, "r²SCAN+rVV10 in VASP": 4.0}, "bulk_metal_cohesive_energy_eV": {"r²SCAN+rVV10": 4.87, "PBEsol": 5.82, "rev-vdW-DF2": 5.38}, "clean_slab_in_r²SCAN+rVV10": {"work_function_eV": 4.27}, "other_runs": "Those of the lone adatom, the clean slab and the other references are in this pair's record of two atoms, and each smaller cluster's in its own.", "run_times": ["relaxations with a learned potential, and not DFT, 5 runs (54 atoms): 1 to 17 s each on one shared H100.", "search for a cluster's structures on the learned potential PET-MAD-S v1.6.0 (54 atoms): 212 s on 8 vCPUs (AMD EPYC).", "search for a cluster's structures on the learned potential PET-OMat-S v1.0.0 (54 atoms): 352 s on 8 vCPUs (AMD EPYC).", "r²SCAN+rVV10 points of a first look at a cluster, in our DFT code, 13 runs (54 atoms): 82 to 262 s each on 8 vCPUs (AMD EPYC).", "r²SCAN+rVV10 points of a first look at a cluster (first steps chosen on PET-OMat-S v1.0.0, corrected to them), in our DFT code, 3 runs (54 atoms): 126 to 174 s each on 8 vCPUs (AMD EPYC).", "r²SCAN+rVV10 points of a first look at a cluster (first steps chosen on PET-MAD-S v1.6.0, corrected to them), in our DFT code, 2 runs (54 atoms): 115 to 156 s each on 8 vCPUs (AMD EPYC).", "r²SCAN+rVV10 points that relax a cluster (first steps chosen on PET-OMat-S v1.0.0, corrected to them), in our DFT code, 2 runs (54 atoms): 72 to 928 s each on 8 vCPUs (AMD EPYC).", "r²SCAN+rVV10 points that relax a cluster, in our DFT code, 2 runs (54 atoms): 159 to 241 s each on 8 vCPUs (AMD EPYC).", "r²SCAN+rVV10 points that relax a cluster (first steps chosen on PET-MAD-S v1.6.0, corrected to them), in our DFT code, 2 runs (54 atoms): 125 to 159 s each on 8 vCPUs (AMD EPYC).", "r²SCAN+rVV10 points that relax a cluster, with the search for lower states (first steps chosen on PET-OMat-S v1.0.0, corrected to them), in our DFT code (54 atoms): 533 s on 16 vCPUs (AMD EPYC).", "r²SCAN+rVV10 points that relax a cluster, with the search for lower states, in our DFT code (54 atoms): 424 s on 16 vCPUs (AMD EPYC).", "r²SCAN+rVV10 points that relax a cluster, with the search for lower states (first steps chosen on PET-MAD-S v1.6.0, corrected to them), in our DFT code (54 atoms): 1,164 s on 16 vCPUs (AMD EPYC).", "PBEsol points that relax a cluster, with the search for lower states (first steps chosen on PET-OMat-S v1.0.0, corrected to them), in our DFT code (54 atoms): 267 s on 16 vCPUs (AMD EPYC).", "rev-vdW-DF2 points that relax a cluster, with the search for lower states (first steps chosen on PET-OMat-S v1.0.0, corrected to them), in our DFT code (54 atoms): 403 s on 16 vCPUs (AMD EPYC).", "r²SCAN+rVV10 single points of a cluster lifted off its slab, with the search for lower states, in our DFT code, 2 runs (4 atoms): 255 to 541 s each on 8 vCPUs (AMD EPYC).", "PBEsol points that relax a cluster, with the search for lower states (first steps chosen on PET-MAD-S v1.6.0, corrected to them), in our DFT code (54 atoms): 146 s on 16 vCPUs (AMD EPYC).", "rev-vdW-DF2 points that relax a cluster, with the search for lower states (first steps chosen on PET-MAD-S v1.6.0, corrected to them), in our DFT code (54 atoms): 226 s on 16 vCPUs (AMD EPYC)."]}